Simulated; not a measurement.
{"series": "Mn clusters on bare C54-TiSi₂(001)", "what_changes": "the number of atoms", "about": "These values are gathered from the members' own records, and the series may have further members that aren't given here. A pair of members is compared in the methods that have both. The methods disagree on it if two put it in opposite orders, each by more than any stated margin, and it's otherwise too close to tell if one is within that margin. Signs are counted likewise. A percentage is null where the mean size is within the margin. Agreement between methods doesn't show that they're right.", "quantities": [{"quantity": "binding of the last atom, against a lone adatom, in eV", "methods_and_checks": ["Slab DFT in our DFT code, on the lowest flat and heaped clusters that a search with learned potentials and DFT found. Each semilocal method relaxed those, and any hybrid's or VASP's values are single points. A positive binding is a gain. One that breaks or much stretches a bond of the slab counts as reacted, and is used only where no other was found, or where most clusters react. A cluster is heaped if an atom sits on top of others, or stands over 1.2 Å above one and clearly further from the slab, so an upright one counts. Any other is called flat, and can be tilted, puckered or even three-dimensional. Either may be a saddle. This method missed our own marks against measurements. In r²SCAN+rVV10, dimers' binding on metals had a median error of 47% (0.09 eV; always guessing the measured median gives 34%), too strong in 6 of 14, with the right sign in 10 of 11 changes over 0.1 eV. Lone atoms' binding, nearly all on metals, had a median error of 26% (0.53 eV; always guessing the measured median gives 15%), too strong in 21 of 26, with the right sign in 48 of 62 changes over 0.1 eV. Whether the flat cluster of six is the lower gave the observed wetting in 50 of 59 pairs, and wrongly said 'wets' in 9 and 'does not wet' in 0, while guessing that metals alone are wetted gets 50. No nitride, silica or passivated face was among these. The search can miss a form's lowest cluster, and the slab, its mesh or a sheet's cell can be too small. A search of twice the effort from another seed, on 25 random pairs whose surface mostly stays intact, ended over 0.1 eV lower for 8 of 129 structures and as much higher for 1 (by at most 1.2 eV, or 11% of that one's binding against free atoms). It found 6 forms that the first hadn't, and missed 3. With a denser mesh (and a metal one layer thicker) or a wider sheet, the binding per atom of 12 clusters of four against free atoms moved by at most 0.09 eV (2%). Heaped less flat moved by at most 0.11 eV (10% of its mean size), but for one case whose new search missed the lowest heap, by 2.0 eV."], "members": [{"member": "2 atoms", "note": "A reacted structure lies 1.5 eV lower in r²SCAN+rVV10. Its own record lists doubts.", "r²SCAN+rVV10": 0.72, "RPBE": 0.76, "PBEsol": 0.84}, {"member": "3 atoms", "note": "A reacted structure lies 1.3 eV lower in r²SCAN+rVV10. Its own record lists doubts.", "r²SCAN+rVV10": 0.77, "RPBE": 0.88, "PBEsol": 1.01}, {"member": "4 atoms", "note": "A reacted structure lies 2.5 eV lower in r²SCAN+rVV10. Its own record lists doubts.", "r²SCAN+rVV10": 0.46, "RPBE": 0.37, "PBEsol": 0.58}, {"member": "5 atoms", "note": "A reacted structure lies 1.9 eV lower in r²SCAN+rVV10. Its own record lists doubts.", "r²SCAN+rVV10": 0.66, "RPBE": 0.6, "PBEsol": 0.55}, {"member": "6 atoms", "note": "A reacted structure lies 2.2 eV lower in r²SCAN+rVV10. Its own record lists doubts.", "r²SCAN+rVV10": 0.71, "RPBE": 0.76, "PBEsol": 0.79}], "agreement": {"margin": 0.05, "all methods": {"on_each_member's_sign": {"agree": 5, "disagree": 0}, "on_each_pair's_order": {"agree": 6, "disagree": 0, "too_close_to_tell": 4}}, "RPBE against r²SCAN+rVV10": {"on_each_member's_sign": {"agree": 5, "disagree": 0}, "on_each_pair's_order": {"agree": 7, "disagree": 0, "too_close_to_tell": 3}, "mean_difference": 0.01, "mean_absolute_difference_as_percent_of_the_mean_size": 10.5, "mean_absolute_difference_in_changes_between_members_as_percent_of_their_mean_size": 75.0}, "PBEsol against r²SCAN+rVV10": {"on_each_member's_sign": {"agree": 5, "disagree": 0}, "on_each_pair's_order": {"agree": 6, "disagree": 0, "too_close_to_tell": 4}, "mean_difference": 0.09, "mean_absolute_difference_as_percent_of_the_mean_size": 20.2, "mean_absolute_difference_in_changes_between_members_as_percent_of_their_mean_size": 108.8}}}, {"quantity": "heaped less flat, for the whole cluster (positive if flat is lower), in eV", "methods_and_checks": ["Slab DFT in our DFT code, on the lowest flat and heaped clusters that a search with learned potentials and DFT found. Each semilocal method relaxed those, and any hybrid's or VASP's values are single points. A positive binding is a gain. One that breaks or much stretches a bond of the slab counts as reacted, and is used only where no other was found, or where most clusters react. A cluster is heaped if an atom sits on top of others, or stands over 1.2 Å above one and clearly further from the slab, so an upright one counts. Any other is called flat, and can be tilted, puckered or even three-dimensional. Either may be a saddle. This method missed our own marks against measurements. In r²SCAN+rVV10, dimers' binding on metals had a median error of 47% (0.09 eV; always guessing the measured median gives 34%), too strong in 6 of 14, with the right sign in 10 of 11 changes over 0.1 eV. Lone atoms' binding, nearly all on metals, had a median error of 26% (0.53 eV; always guessing the measured median gives 15%), too strong in 21 of 26, with the right sign in 48 of 62 changes over 0.1 eV. Whether the flat cluster of six is the lower gave the observed wetting in 50 of 59 pairs, and wrongly said 'wets' in 9 and 'does not wet' in 0, while guessing that metals alone are wetted gets 50. No nitride, silica or passivated face was among these. The search can miss a form's lowest cluster, and the slab, its mesh or a sheet's cell can be too small. A search of twice the effort from another seed, on 25 random pairs whose surface mostly stays intact, ended over 0.1 eV lower for 8 of 129 structures and as much higher for 1 (by at most 1.2 eV, or 11% of that one's binding against free atoms). It found 6 forms that the first hadn't, and missed 3. With a denser mesh (and a metal one layer thicker) or a wider sheet, the binding per atom of 12 clusters of four against free atoms moved by at most 0.09 eV (2%). Heaped less flat moved by at most 0.11 eV (10% of its mean size), but for one case whose new search missed the lowest heap, by 2.0 eV."], "members": [{"member": "4 atoms", "note": "A reacted structure lies 2.5 eV lower in r²SCAN+rVV10. Its own record lists doubts.", "r²SCAN+rVV10": 1.08, "RPBE": 0.95, "PBEsol": 1.21}, {"member": "5 atoms", "note": "A reacted structure lies 1.9 eV lower in r²SCAN+rVV10. Its own record lists doubts.", "r²SCAN+rVV10": 0.39, "RPBE": 0.27, "PBEsol": 0.17}, {"member": "6 atoms", "note": "A reacted structure lies 2.2 eV lower in r²SCAN+rVV10. Its own record lists doubts.", "r²SCAN+rVV10": 0.45, "RPBE": 0.24, "PBEsol": -0.04}], "agreement": {"margin": 0.05, "all methods": {"on_each_member's_sign": {"agree": 2, "disagree": 0, "too_close_to_tell": 1}, "on_each_pair's_order": {"agree": 2, "disagree": 1}}, "RPBE against r²SCAN+rVV10": {"on_each_member's_sign": {"agree": 3, "disagree": 0}, "on_each_pair's_order": {"agree": 2, "disagree": 0, "too_close_to_tell": 1}, "mean_difference": -0.153, "mean_absolute_difference_as_percent_of_the_mean_size": 24.0, "mean_absolute_difference_in_changes_between_members_as_percent_of_their_mean_size": 13.0}, "PBEsol against r²SCAN+rVV10": {"on_each_member's_sign": {"agree": 2, "disagree": 0, "too_close_to_tell": 1}, "on_each_pair's_order": {"agree": 2, "disagree": 1}, "mean_difference": -0.193, "mean_absolute_difference_as_percent_of_the_mean_size": 43.7, "mean_absolute_difference_in_changes_between_members_as_percent_of_their_mean_size": 89.9}}}]}